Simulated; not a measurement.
{"material": "P4₂/mnm TaO₂(100) on C2/c BiO₂(100)", "family": "metals on semiconductors and insulators", "design": {"substrate": "BiO2", "film": "TaO2", "fit": 1}, "method": "One abrupt interface between two stoichiometric slabs in vacuum, at 0 K, with the film strained to the substrate. Indices are on the axes of each space group's standard setting. Each crystal was relaxed beforehand in r²SCAN+rVV10 in VASP. The learned potential PET-MAD ranked its faces and endings, and with D3 chose the arrangement, and but for magnetic metals and some other magnets set the film's thinning and inner displacements and each slab's far face, which DFT holds as they are. r²SCAN+rVV10 in our DFT code (PAW, 480 eV, dipole correction) relaxed up to 6 Å on each side of the interface, and the same atoms of each slab alone, for up to three pairs of endings. The values are those of the pair with the highest work of separation less the cost of its two cuts, which is the potential's less what the bare slabs gain in DFT. Band edges are those of the unstrained bulk crystals in HSE06, plus any spin–orbit shift from r²SCAN in VASP, lined up by the atoms' potentials in each slab's middle, and followed to the interface along any field there.", "check_against_measurements": {"summary": "The barriers were compared with published measurements on 249 pairs, whatever face was measured and with a pair's two barriers related by its measured gap, and were 0.45 eV off for electrons and 0.53 for holes (root mean square), with the largest misses on wide gaps. Their differences between two substrates under one metal beat predicting none, though for electrons only narrowly without the gaps of over 5 eV, but those between two metals on one substrate didn't: they were 0.44 eV off against 0.38, though 70% of those measured at 0.2 eV or more had the right sign. The works were compared with those of 62 pairs, mostly from liquid drops on ceramics or glass and then raised by 28% (the median by which the solid metals' calculated surface energies exceed their liquids' measured surface tensions), and were 0.76 J/m² too high on average, most of all on nitrides, SiC and diamond, and their differences were worse than predicting none (1.04 against 0.54 J/m²). The dipole is unchecked. Where two metals' barriers were calculated to differ by 0.65 eV or more, the measured difference was typically a third of that, so a ranking of metals is the calculation's, and may not hold in real contacts. The 25 electron barriers that were calculated at 0.6 eV or less, with 1.5 eV or more for holes, were 0.5 eV too low on average. About a fifth of the library was added after this comparison: most of its magnets, ordered alloys and semimetals, every crystal of over 24 atoms, and those with Pr, Nd or a noble gas. Eleven electron barriers with those metals, seven of them Cr's, were then 0.77 eV off, or 0.43 without Cr on BN, which was 2.2 eV too low. Three more were stopped unfinished.", "properties": {"electron barrier": {"bar": "missed, with an error in a change of substrate of 0.63 eV, against a bar of 0.40 and 1.31 for predicting no change", "least_change_taken_as_resolved": "0.65 eV"}, "hole barrier": {"bar": "missed, with an error in a change of substrate of 0.80 eV, against a bar of 0.40 and 1.71 for predicting no change", "least_change_taken_as_resolved": "0.8 eV"}}, "failed": {"a barrier's change between two metals on one substrate": "an error of 0.44 eV, against a bar of 0.40 and 0.38 for predicting no change", "work of separation": "an error in a change of 1.04 J/m², against a bar of 0.45 and 0.54 for predicting no change"}}, "known_limit": "Against measurements of liquid metals on crystals with a gap, this method's works of separation did worse than predicting no change. They are those of ideal, clean faces, and can be many times the measured ones, above all on diamond, SiC and nitrides. Our DFT code often warns that a k-mesh, which is shifted off Γ, lacks the crystal's symmetry. For 107 bulk crystals with that warning, the HSE06 gaps were within 0.1 eV of VASP's. Its effect on the slabs is untested.", "warnings": ["Nothing tests how far the two crystals would react in time, or whether this interface could be grown. Other faces, endings or oxygen contents can give very different values."], "caution": "Some of these results are doubtful; see the notes after them.", "substrate": {"formula": "BiO2", "space_group": "C2/c", "lattice_lengths_A": [12.357, 5.165, 5.562], "face": "(100)", "cells_in_the_ending": 1, "outer_planes_before_relaxing": "Bi, O₂ at 1.1 Å, O₂ at 2.1 Å, Bi₂ at 2.9 Å (the cut goes through a plane of Bi₂, and leaves it partly filled, with Bi)", "on_the_relaxed_bare_face": "each element's outermost atom lies at a depth of 0.0 Å for Bi and 0.5 Å for O", "hse06_gap_eV": 2.31, "r2scan_rvv10_gap_without_spin_orbit_coupling_eV": 1.63, "spin_orbit_coupling_included": true, "bare_ionisation_energy_eV": 6.28, "bare_electron_affinity_eV": 3.98}, "film": {"formula": "TaO2", "space_group": "P4_2/mnm", "lattice_lengths_A": [4.948, 4.948, 2.853], "face": "(100)", "cells_in_the_ending": 1, "outer_planes_before_relaxing": "O, Ta at 1.1 Å, O at 2.1 Å, O at 2.5 Å", "on_the_relaxed_bare_face": "each element's outermost atom lies at a depth of 0.0 Å for O and 1.4 Å for Ta", "note": "The lattice lengths are the unstrained crystal's, and the bare levels the strained film's.", "bare_work_function_eV": 4.96}, "fit": "2 cells of TaO₂(100) on 1 of BiO₂(100), with [010] along [010], in 28.7 Å² and 78 atoms; the film is strained by +4.4% and −2.5% in the plane and −1.9% along its normal", "values": {"electron_barrier_eV": 1.5, "hole_barrier_eV": 0.81, "work_of_separation_J_per_m2": 2.78, "shortest_distance_across_A": 1.73, "interface_dipole_eV": -0.51}, "standard_errors": {}, "definitions": {"electron_barrier_eV": "The substrate's conduction edge less the Fermi level.", "hole_barrier_eV": "The Fermi level less the substrate's valence edge.", "work_of_separation_J_per_m2": "The energy to part the interface into two relaxed slabs, with the film still strained.", "shortest_distance_across_A": "The shortest distance between an atom of the substrate and one of the film.", "interface_dipole_eV": "How far joining raises the film's levels against the substrate's, from where a common vacuum level puts them."}, "search": ["the learned potential PET-MAD, with D3's dispersion, relaxed 32 placings, and has a work of separation of 2.73 J/m² for this one", "BiO₂ ends, before relaxing and in one cell of its face, in Bi, O₂ at 1.1 Å, O₂ at 2.1 Å, Bi₂ at 2.9 Å (the cut goes through a plane of Bi₂, and leaves it partly filled, with Bi)", "TaO₂ ends, before relaxing and in one cell of its face, in O, Ta at 1.1 Å, O at 2.1 Å, O at 2.5 Å"], "other_endings": [], "bonding": "shortest distance across 1.73 Å (Ta–O, the film's atom first); contacts within 1.17 times their covalent radii and 0.7 Å of both atoms' shortest: Ta–O 3.5 per nm² at 1.73 Å", "structure": {"cell_A": [[5.165, 0.0, 0.0], [0.0, 5.562, 0.0], [0.0, 0.0, 50.4]], "symbols": "Bi O O O O Bi Bi O O O O Bi Bi O O O O Bi Bi O O O O Bi Bi O O O O Bi Bi O O O O Bi Bi O O O O Bi Bi O O O O Bi O Ta O O Ta O O Ta O O Ta O O Ta O O Ta O O Ta O O Ta O O Ta O O Ta O", "substrate_atoms": 48, "positions_from_the_learned_potential_A": [[3.7, 1.94, 7.02], [4.63, 3.8, 7.49], [0.4, 1.13, 7.55], [3.01, 0.51, 8.63], [2.36, 3.05, 8.52], [3.93, 4.29, 9.35], [1.23, 1.48, 9.4], [4.84, 2.61, 10.28], [0.38, 5.33, 10.24], [3.03, 4.74, 11.16], [2.12, 1.96, 11.21], [1.36, 3.85, 12.29], [3.8, 1.07, 12.29], [2.14, 0.16, 13.39], [3.02, 2.94, 13.39], [0.33, 2.33, 14.36], [4.83, 5.12, 14.36], [1.29, 0.66, 15.22], [3.87, 3.44, 15.22], [2.25, 4.54, 16.08], [2.92, 1.76, 16.08], [0.44, 1.15, 17.05], [4.73, 3.93, 17.05], [3.95, 0.25, 18.15], [1.22, 3.03, 18.15], [4.73, 2.13, 19.24], [0.44, 4.91, 19.24], [2.92, 4.3, 20.22], [2.25, 1.52, 20.22], [3.87, 2.62, 21.08], [1.29, 5.4, 21.08], [4.83, 0.94, 21.94], [0.33, 3.72, 21.94], [3.02, 3.11, 22.91], [2.14, 0.33, 22.91], [1.36, 2.21, 24.01], [3.8, 4.99, 24.01], [2.24, 4.05, 25.22], [2.95, 1.25, 25.16], [0.3, 0.63, 25.8], [4.92, 3.41, 25.81], [1.24, 4.6, 26.96], [4.1, 1.83, 26.79], [2.87, 3.11, 27.96], [2.96, 0.42, 27.92], [1.42, 4.49, 30.76], [0.19, 1.83, 28.54], [2.08, 1.74, 29.32], [4.74, 0.33, 43.38], [4.46, 4.5, 42.06], [3.21, 0.33, 41.24], [0.78, 4.49, 40.87], [1.85, 0.32, 39.7], [3.0, 4.49, 38.69], [0.37, 0.32, 38.42], [4.45, 4.49, 37.29], [3.31, 0.34, 36.24], [0.69, 4.5, 35.9], [1.9, 0.22, 34.89], [2.91, 4.5, 33.76], [0.51, 0.36, 33.33], [0.1, 4.49, 31.89], [4.13, 0.39, 31.34], [4.74, 3.11, 43.38], [4.46, 1.72, 42.06], [3.21, 3.11, 41.24], [0.78, 1.71, 40.87], [1.85, 3.1, 39.7], [3.0, 1.71, 38.69], [0.37, 3.1, 38.42], [4.45, 1.71, 37.29], [3.31, 3.09, 36.24], [0.71, 1.72, 35.85], [1.9, 3.21, 34.89], [2.9, 1.71, 33.78], [0.52, 3.07, 33.32], [4.38, 1.71, 32.65], [4.11, 3.04, 31.35]], "relaxed_positions_A": [[3.7, 1.94, 7.02], [4.63, 3.8, 7.49], [0.4, 1.13, 7.55], [3.01, 0.51, 8.63], [2.36, 3.05, 8.52], [3.93, 4.29, 9.35], [1.23, 1.48, 9.4], [4.84, 2.61, 10.28], [0.38, 5.33, 10.24], [3.03, 4.74, 11.16], [2.12, 1.96, 11.21], [1.36, 3.85, 12.29], [3.8, 1.07, 12.29], [2.14, 0.16, 13.39], [3.02, 2.94, 13.39], [0.33, 2.33, 14.36], [4.83, 5.12, 14.36], [1.29, 0.66, 15.22], [3.87, 3.44, 15.22], [2.25, 4.54, 16.08], [2.92, 1.76, 16.08], [0.44, 1.15, 17.05], [4.73, 3.93, 17.05], [3.95, 0.25, 18.15], [1.22, 3.03, 18.15], [4.73, 2.13, 19.24], [0.44, 4.91, 19.24], [2.92, 4.3, 20.22], [2.25, 1.52, 20.22], [3.87, 2.62, 21.08], [1.29, 5.4, 21.08], [4.83, 0.94, 21.94], [0.33, 3.72, 21.94], [3.02, 3.11, 22.91], [2.14, 0.33, 22.91], [1.36, 2.21, 24.01], [3.8, 4.99, 24.01], [2.25, 4.04, 25.23], [2.96, 1.25, 25.16], [0.31, 0.61, 25.8], [4.93, 3.4, 25.8], [1.23, 4.59, 26.97], [4.1, 1.82, 26.78], [2.86, 3.08, 27.96], [2.95, 0.41, 27.91], [1.42, 4.48, 30.7], [0.18, 1.81, 28.52], [2.07, 1.72, 29.32], [4.74, 0.32, 43.35], [4.46, 4.5, 42.02], [3.22, 0.32, 41.21], [0.78, 4.49, 40.84], [1.86, 0.32, 39.67], [3.01, 4.49, 38.66], [0.37, 0.32, 38.38], [4.46, 4.49, 37.26], [3.3, 0.35, 36.22], [0.65, 4.49, 35.84], [1.9, 0.21, 34.86], [2.92, 4.49, 33.73], [0.54, 0.35, 33.29], [0.11, 4.49, 31.84], [4.12, 0.38, 31.33], [4.74, 3.1, 43.35], [4.46, 1.71, 42.02], [3.22, 3.1, 41.21], [0.78, 1.71, 40.84], [1.86, 3.1, 39.67], [3.01, 1.7, 38.66], [0.37, 3.1, 38.38], [4.46, 1.71, 37.26], [3.3, 3.07, 36.22], [0.7, 1.71, 35.84], [1.9, 3.21, 34.86], [2.93, 1.71, 33.78], [0.54, 3.06, 33.29], [4.38, 1.71, 32.62], [4.11, 3.04, 31.34]], "largest_force_eV_per_A": 0.03}, "notes_on_the_results": {"warnings": ["BiO₂'s bare levels, and so the dipole, are those of its partly filled plane, and may be far from a real surface's. So may the line-up, where the crystals hardly bond.", "The joined cell has rearranged, moving an atom of O in BiO₂ by 2.2 Å, and another search could end elsewhere.", "The crystals have begun to react or mix, and the values include that. These atoms have lost at least half of their shortest bonds to their own crystal, and are bonded to the other: 1 O of BiO₂ (from Bi to Ta)."]}, "run_times": ["structure search with the learned potential PET-MAD and D3 (78 atoms): 250 s on 16 vCPUs (AMD EPYC).", "r²SCAN+rVV10 potentials and edges of a bulk crystal in our DFT code (12 atoms): 20 s on 16 vCPUs (AMD EPYC).", "HSE06 band edges of a bulk crystal in our DFT code (12 atoms): 13 s on 16 vCPUs (AMD EPYC).", "r²SCAN+rVV10 relaxation of a slab in our DFT code, 3 runs (30 to 78 atoms): 41 to 227 s each on 16 vCPUs (AMD EPYC, Intel Xeon).", "r²SCAN+rVV10 single point of a slab in our DFT code, 3 runs (30 to 78 atoms): 25 to 190 s each on 16 vCPUs (AMD EPYC, Intel Xeon)."]}